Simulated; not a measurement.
{"formula": "Mg2CdP2", "space_group": "P3m1", "property": "band gap", "method": {"name": "HSE06, without phonons or spin–orbit coupling, but for the values that name the coupling", "program": "dft", "known_error": "In our tests on 150 semiconductors to which it gave 1 to 4 eV, HSE06 missed the measured gap by 0.3 eV on average, and was up to about 1 eV too narrow in ionic ones."}, "notes": ["HSE06's band edges were sought on its k-mesh, at points where the ground state's bands lie at or near their edges, and where its own levels pointed to a narrower gap. So a place that symmetry doesn't fix is usually taken from those bands, and is only rough.", "Coordinates of k are in the reciprocal axes of the conventional cell."], "values": {"band_gap_eV": 1.42, "gap_type": "indirect", "valence_top_at": "Γ", "conduction_bottom_at": "near k = (0.43, 0, 0.33)", "least_direct_gap_eV": 1.67, "least_direct_gap_at": "Γ", "band_gap_with_spin_orbit_eV": 1.41}, "structure": {"cell": {"a": 4.161, "c": 6.659}, "sites": [["Mg", "1a", 0, 0, 0], ["Mg", "1b", "1/3", "2/3", 0.3555], ["Cd", "1c", "2/3", "1/3", 0.7226], ["P", "1a", 0, 0, 0.5834], ["P", "1c", "2/3", "1/3", 0.1289]], "relaxed_in": "r²SCAN", "starting_structure": "a guess, made by putting other elements into another crystal's structure, and relaxing or resizing it with learned potentials"}, "ground_state": {"method": "r²SCAN", "program": "dft", "energy_above_hull_meV_per_atom": 42, "band_gap_eV": 1.22, "magnetic_order": "none"}, "notes_on_the_results": {"notes": ["The gap with spin–orbit coupling is HSE06's, less the 0.01 eV that the coupling takes from the gap in r²SCAN on this structure."]}, "run_times": {"this_property": ["HSE06 single point with band energies (5 atoms, 196 k-points, bands at 4 k-points): 28 s on 16 vCPUs (Intel Xeon).", "r²SCAN+SOC single point with band energies (5 atoms, 144 k-points, with a search for the band edges over many further k-points): 8 s on 16 vCPUs (Intel Xeon).", "Together these used 9.6 vCPU-minutes.", "Of these, the runs added for a study of the band edges with spin–orbit coupling (methods run: r²SCAN+SOC) used 2.1 vCPU-minutes.", "A calculation may also rest on runs that weren't added for it."]}}